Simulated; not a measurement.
{"series": "Paramagnetic Ag as an interstitial, at the charge 0, with S = 1/2", "what_changes": "the host or the site, and with them perhaps the atom that holds the spin", "about": "These values are gathered from the members' own records, and the series may have further members that aren't given here. A pair of members is compared in the methods that have both. The methods disagree on it if two put it in opposite orders, each by more than any stated margin, and it's otherwise too close to tell if one is within that margin. Signs are counted likewise. A percentage is null where the mean size is within the margin. Agreement between methods doesn't show that they're right.", "quantities": [{"quantity": "the isotropic hyperfine coupling of ¹⁰⁷Ag, in MHz", "methods_and_checks": ["These are calculated by DFT in VASP, in HSE06, a dielectric-dependent PBE0, r²SCAN and PBEsol, all at HSE06's static structure, with no spin–orbit coupling. Even in the hybrids, a small isotropic part can be off by tens of per cent or more for that reason, as each record's tests on radicals show. Each cell has one k-point. For the same spin density a coupling goes as 1/S. Against measured couplings, HSE06's median error in size was 7% for nuclei other than transition-metal guests' own, which passed our check, and 39% for those, which missed it: d³ and d⁵ ions were too small, and the d⁷ and d⁸ ions of Co, Ni and Cu too large."], "members": [{"member": "Ag_i(0) in 4H-SiC", "note": "never the lowest charge. In PBEsol this coupling differs between the one k-point and a mesh by 24% of the larger.", "HSE06": 9.22, "DD-PBE0": 8.74, "r²SCAN": 11.4, "PBEsol": 6.02}, {"member": "Ag_i(0) in monoclinic HfO₂", "note": "never the lowest charge", "HSE06": -786.0, "DD-PBE0": -779.0, "r²SCAN": -792.0, "PBEsol": -721.0}, {"member": "Ag_i(0) in α-Al₂O₃", "note": "never the lowest charge", "HSE06": -621.0, "DD-PBE0": -622.0, "r²SCAN": -642.0, "PBEsol": -573.0}, {"member": "Ag_i(0) in α-quartz SiO₂", "note": "never the lowest charge", "HSE06": -1247.0, "DD-PBE0": -1232.0, "r²SCAN": -1282.0, "PBEsol": -1227.0}, {"member": "Ag_i(0) in β-Si₃N₄", "HSE06": -1738.0, "DD-PBE0": -1736.0, "r²SCAN": -1743.0, "PBEsol": -1565.0}], "agreement": {"margin": 1.0, "all methods": {"on_each_member's_sign": {"agree": 5, "disagree": 0}, "on_each_pair's_order": {"agree": 10, "disagree": 0}}, "DD-PBE0 against HSE06": {"on_each_member's_sign": {"agree": 5, "disagree": 0}, "on_each_pair's_order": {"agree": 10, "disagree": 0}, "mean_difference": 4.5, "mean_absolute_difference_as_percent_of_the_mean_size": 0.6, "mean_absolute_difference_in_changes_between_members_as_percent_of_their_mean_size": 1.0}, "r²SCAN against HSE06": {"on_each_member's_sign": {"agree": 5, "disagree": 0}, "on_each_pair's_order": {"agree": 10, "disagree": 0}, "mean_difference": -13.0, "mean_absolute_difference_as_percent_of_the_mean_size": 1.6, "mean_absolute_difference_in_changes_between_members_as_percent_of_their_mean_size": 2.2}, "PBEsol against HSE06": {"on_each_member's_sign": {"agree": 5, "disagree": 0}, "on_each_pair's_order": {"agree": 10, "disagree": 0}, "mean_difference": 60.6, "mean_absolute_difference_as_percent_of_the_mean_size": 7.0, "mean_absolute_difference_in_changes_between_members_as_percent_of_their_mean_size": 9.6}}}, {"quantity": "the net spin in the space that is nearer to the guest than to any other atom, in electrons", "methods_and_checks": ["These are calculated by DFT in VASP, in HSE06, a dielectric-dependent PBE0, r²SCAN and PBEsol, all at HSE06's static structure, with no spin–orbit coupling. Even in the hybrids, a small isotropic part can be off by tens of per cent or more for that reason, as each record's tests on radicals show. Each cell has one k-point. For the same spin density a coupling goes as 1/S. Against measured couplings, HSE06's median error in size was 7% for nuclei other than transition-metal guests' own, which passed our check, and 39% for those, which missed it: d³ and d⁵ ions were too small, and the d⁷ and d⁸ ions of Co, Ni and Cu too large."], "members": [{"member": "Ag_i(0) in 4H-SiC", "note": "never the lowest charge", "HSE06": 0.016, "DD-PBE0": 0.017, "r²SCAN": 0.015, "PBEsol": 0.019}, {"member": "Ag_i(0) in monoclinic HfO₂", "note": "never the lowest charge", "HSE06": 0.222, "DD-PBE0": 0.221, "r²SCAN": 0.215, "PBEsol": 0.207}, {"member": "Ag_i(0) in α-Al₂O₃", "note": "never the lowest charge", "HSE06": 0.183, "DD-PBE0": 0.185, "r²SCAN": 0.178, "PBEsol": 0.167}, {"member": "Ag_i(0) in α-quartz SiO₂", "note": "never the lowest charge", "HSE06": 0.35, "DD-PBE0": 0.349, "r²SCAN": 0.345, "PBEsol": 0.346}, {"member": "Ag_i(0) in β-Si₃N₄", "HSE06": 0.426, "DD-PBE0": 0.426, "r²SCAN": 0.414, "PBEsol": 0.389}], "agreement": {"margin": 0.02, "all methods": {"on_each_member's_sign": {"agree": 4, "disagree": 0, "too_close_to_tell": 1}, "on_each_pair's_order": {"agree": 10, "disagree": 0}}, "DD-PBE0 against HSE06": {"on_each_member's_sign": {"agree": 4, "disagree": 0, "too_close_to_tell": 1}, "on_each_pair's_order": {"agree": 10, "disagree": 0}, "mean_difference": 0.0002, "mean_absolute_difference_as_percent_of_the_mean_size": 0.4, "mean_absolute_difference_in_changes_between_members_as_percent_of_their_mean_size": 0.8}, "r²SCAN against HSE06": {"on_each_member's_sign": {"agree": 4, "disagree": 0, "too_close_to_tell": 1}, "on_each_pair's_order": {"agree": 10, "disagree": 0}, "mean_difference": -0.006, "mean_absolute_difference_as_percent_of_the_mean_size": 2.5, "mean_absolute_difference_in_changes_between_members_as_percent_of_their_mean_size": 2.4}, "PBEsol against HSE06": {"on_each_member's_sign": {"agree": 4, "disagree": 0, "too_close_to_tell": 1}, "on_each_pair's_order": {"agree": 10, "disagree": 0}, "mean_difference": -0.0138, "mean_absolute_difference_as_percent_of_the_mean_size": 6.3, "mean_absolute_difference_in_changes_between_members_as_percent_of_their_mean_size": 9.3}}}]}